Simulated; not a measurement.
{"material": "Fddd Ag₂SO₄(011) on Fd-3m ZnCr₂O₄(110)", "family": "junctions of semiconductors and insulators", "design": {"substrate": "ZnCr2O4", "film": "Ag2SO4", "fit": 1}, "method": "One abrupt interface between two stoichiometric slabs in vacuum, at 0 K, with the film strained to the substrate. Indices are on the axes of each space group's standard setting. Each crystal was relaxed beforehand in r²SCAN+rVV10 in VASP. The learned potential PET-MAD ranked its faces and endings, and with D3 chose the arrangement, and but for magnetic metals and some other magnets set the film's thinning and inner displacements and each slab's far face, which DFT holds as they are. r²SCAN+rVV10 in our DFT code (PAW, 480 eV, dipole correction) relaxed up to 6 Å on each side of the interface, and the same atoms of each slab alone, for up to three pairs of endings. The values are those of the pair with the highest work of separation less the cost of its two cuts, which is the potential's less what the bare slabs gain in DFT. Band edges are those of the unstrained bulk crystals in HSE06, plus any spin–orbit shift from r²SCAN in VASP, lined up by the atoms' potentials in each slab's middle, and followed to the interface along any field there.", "check_against_measurements": {"summary": "The valence offsets were compared with published measurements on 103 pairs, whatever face was measured, and the conduction offsets on 40, many of them derived from measured gaps. They were 0.91 and 0.93 eV off (root mean square). Half of the valence offsets were within 0.38 eV, but 19 missed by over 1 eV, and the worst by 3.9 eV. Sorted afterwards, those with a face that is said to be made neutral by a partly filled plane, or with a warning of a field, did no better than predicting no change, and those with a gap of over 6 eV were about 1.2 eV off. The work and the dipole are unchecked. About a fifth of the library was added after this comparison: most of its magnets, ordered alloys and semimetals, every crystal of over 24 atoms, and those with Pr, Nd or a noble gas.", "properties": {"valence offset": {"bar": "missed, with a mean error in a change of 0.92 eV, against a bar of 0.35 and 1.76 for predicting no change", "least_change_taken_as_resolved": "0.95 eV"}, "conduction offset": {"bar": "missed, with a mean error in a change of 0.70 eV, against a bar of 0.35 and 1.42 for predicting no change", "least_change_taken_as_resolved": "0.95 eV"}}}, "known_limit": "Our DFT code often warns that a k-mesh, which is shifted off Γ, lacks the crystal's symmetry. For 107 bulk crystals with that warning, the HSE06 gaps were within 0.1 eV of VASP's. Its effect on the slabs is untested.", "warnings": ["HSE06 can miss a magnet's gap by over 1 eV. It makes those of iron(III)'s and chromium(III)'s oxides too wide, and those of manganese(II)'s compounds too narrow.", "Nothing tests how far the two crystals would react in time, or whether this interface could be grown. Other faces, endings or oxygen contents can give very different values."], "caution": "Some of these results are doubtful; see the notes after them.", "substrate": {"formula": "ZnCr2O4", "space_group": "Fd-3m", "lattice_lengths_A": [8.343, 8.343, 8.243], "face": "(110)", "cells_in_the_ending": 1, "outer_planes_before_relaxing": "CrO₂, Zn₂Cr₂O₄ at 1.6 Å, Cr₂O₄ at 3.1 Å (the cut goes through a plane of Cr₂O₄, and leaves it partly filled, with CrO₂)", "on_the_relaxed_bare_face": "each element's outermost atom lies at a depth of 0.0 Å for O, 0.3 Å for Cr and 1.4 Å for Zn", "space_group_note": "The group is that without the spins. The cell was relaxed in a magnetic order of lower symmetry.", "hse06_gap_eV": 4.26, "r2scan_rvv10_gap_without_spin_orbit_coupling_eV": 2.34, "spin_orbit_coupling_included": false, "bare_ionisation_energy_eV": 6.99, "bare_electron_affinity_eV": 2.73}, "film": {"formula": "Ag2SO4", "space_group": "Fddd", "lattice_lengths_A": [5.774, 10.155, 12.617], "face": "(011)", "cells_in_the_ending": 1, "outer_planes_before_relaxing": "Ag₂O₂, S₂O₄ at 1.4 Å, Ag₂O₂ at 2.8 Å", "on_the_relaxed_bare_face": "each element's outermost atom lies at a depth of 0.0 Å for O, 0.4 Å for Ag and 1.1 Å for S", "note": "The lattice lengths are the unstrained crystal's, and the bare levels the strained film's.", "hse06_gap_eV": 3.16, "r2scan_rvv10_gap_without_spin_orbit_coupling_eV": 1.77, "spin_orbit_coupling_included": true, "bare_ionisation_energy_eV": 7.11, "bare_electron_affinity_eV": 3.94}, "fit": "1 cell of Ag₂SO₄(011) on 1 of ZnCr₂O₄(110), with [100] along [1-10], in 48.6 Å² and 168 atoms; the film is strained by +2.2% and +1.8% in the plane and −3.8% along its normal", "values": {"valence_offset_eV": -0.73, "conduction_offset_eV": -1.82, "work_of_separation_J_per_m2": 1.56, "shortest_distance_across_A": 2.03, "interface_dipole_eV": -0.61, "alignment": "staggered (type II), with the lower conduction edge in Ag₂SO₄ and the higher valence edge in ZnCr₂O₄"}, "standard_errors": {}, "definitions": {"valence_offset_eV": "The film's valence edge less the substrate's.", "conduction_offset_eV": "The film's conduction edge less the substrate's.", "work_of_separation_J_per_m2": "The energy to part the interface into two relaxed slabs, with the film still strained.", "shortest_distance_across_A": "The shortest distance between an atom of the substrate and one of the film.", "interface_dipole_eV": "How far joining raises the film's levels against the substrate's, from where a common vacuum level puts them."}, "search": ["the learned potential PET-MAD, with D3's dispersion, relaxed 32 placings, and has a work of separation of 1.16 J/m² for this one", "ZnCr₂O₄ ends, before relaxing and in one cell of its face, in CrO₂, Zn₂Cr₂O₄ at 1.6 Å, Cr₂O₄ at 3.1 Å (the cut goes through a plane of Cr₂O₄, and leaves it partly filled, with CrO₂)", "Ag₂SO₄ ends, before relaxing and in one cell of its face, in Ag₂O₂, S₂O₄ at 1.4 Å, Ag₂O₂ at 2.8 Å", "the potential has no spin, and was given Ga in place of Cr"], "other_endings": [], "bonding": "shortest distance across 2.03 Å (O–Cr, the film's atom first); contacts within 1.17 times their covalent radii and 0.7 Å of both atoms' shortest: O–Cr 6.2 per nm² at 2.03–2.12 Å, Ag–O 4.1 per nm² at 2.06–2.30 Å, Ag–Zn 4.1 per nm² at 2.65–2.81 Å", "magnetism": ["bulk ZnCr₂O₄ is antiferromagnetic, with 2.8 µB on Cr, which came lowest from 2 collinear starts in VASP's r²SCAN before it was relaxed, by 16 meV for each magnetic atom; longer and non-collinear orders weren't tried, and the real crystal's may differ", "in our DFT code's spheres, which differ from VASP's, its magnetic atoms nearest the interface have 2.3 µB on Cr, against 2.1 µB on Cr at the bare face; inside the slab they have 2.4 µB on Cr", "ZnCr₂O₄'s cells are counted as magnetic ones, and its slab's moments needn't cancel", "ZnCr₂O₄'s edges leave out spin–orbit coupling", "with spins started as in the bulk, the joined cell has 0.0 µB, and its parts 0.0"], "moments_of_the_structures_atoms_bohr_magnetons": [0.04, -2.12, 0.03, 0.0, -0.0, 2.2, 2.2, 0.01, -0.0, -0.0, 0.01, -0.01, 0.03, -2.3, -2.35, 0.01, -0.0, 0.0, 0.0, 2.36, 2.36, -0.02, 0.01, 0.01, -0.02, 0.01, 0.01, -2.4, -2.39, 0.01, 0.01, 0.0, -0.0, 2.4, 2.4, -0.01, -0.01, -0.01, -0.01, 0.01, 0.01, -2.4, -2.4, 0.01, 0.01, 0.0, -0.0, 2.4, 2.4, -0.01, -0.01, -0.01, -0.01, 0.01, 0.01, -2.4, -2.4, 0.01, 0.01, 0.0, 0.0, 2.4, 2.4, -0.01, -0.01, -0.01, -0.01, 0.01, 0.01, -2.39, -2.4, 0.01, 0.01, -0.0, 0.0, 2.38, 2.38, -0.01, -0.0, -0.0, -0.01, 0.0, 0.01, -2.39, -2.34, 0.02, -0.0, 0.0, -0.0, 2.32, 2.33, 0.01, -0.0, -0.01, 0.01, 0.02, -2.27, -0.01, -0.0, -0.0, -0.0, -0.0, -0.0, -0.0, -0.0, 0.0, -0.0, -0.0, -0.0, -0.0, -0.0, -0.0, -0.0, -0.0, -0.0, -0.0, -0.0, -0.0, -0.0, -0.0, -0.0, -0.0, -0.0, -0.0, -0.0, -0.0, -0.0, -0.0, -0.0, -0.0, -0.0, -0.0, -0.0, -0.0, -0.0, -0.0, 0.0, -0.0, -0.0, -0.0, 0.0, -0.0, 0.0, 0.0, -0.0, 0.0, 0.0, -0.0, 0.0, -0.0, 0.0, 0.0, -0.0, -0.0, -0.0, 0.0, -0.0, 0.0, -0.0, -0.0, -0.0, 0.0, -0.0, 0.0, 0.0, -0.0, 0.01, 0.0], "structure": {"cell_A": [[5.899, 0.0, 0.0], [0.0, 8.243, 0.0], [0.0, 0.0, 53.76]], "symbols": "O Cr O Zn Zn Cr Cr O O O O O O Cr Cr O O Zn Zn Cr Cr O O O O O O Cr Cr O O Zn Zn Cr Cr O O O O O O Cr Cr O O Zn Zn Cr Cr O O O O O O Cr Cr O O Zn Zn Cr Cr O O O O O O Cr Cr O O Zn Zn Cr Cr O O O O O O Cr Cr O O Zn Zn Cr Cr O O O O O Cr O Ag Ag O O O O S S O O O O Ag Ag Ag Ag O O O O S S O O O O Ag Ag Ag Ag O O O O S S O O O O Ag Ag Ag Ag O O O O S S O O O O Ag Ag Ag Ag O O O O S S O O O O Ag Ag", "substrate_atoms": 98, "positions_from_the_learned_potential_A": [[0.01, 5.86, 7.18], [0.0, 4.18, 7.61], [0.0, 2.3, 7.58], [0.0, 7.15, 8.59], [2.95, 4.94, 9.2], [1.34, 1.93, 8.98], [4.56, 1.94, 8.98], [4.37, 0.11, 8.91], [4.51, 3.94, 8.94], [1.39, 3.94, 8.95], [1.53, 0.11, 8.91], [5.9, 2.18, 10.35], [2.95, 1.99, 10.09], [2.95, 8.19, 10.17], [5.9, 4.13, 10.44], [5.9, 6.06, 10.48], [2.95, 6.27, 10.49], [2.95, 3.04, 11.81], [0.0, 0.93, 11.88], [4.44, 6.22, 11.83], [1.46, 6.22, 11.83], [1.36, 4.21, 11.85], [1.64, 8.16, 11.82], [4.26, 8.16, 11.82], [4.54, 4.21, 11.85], [2.95, 6.26, 13.16], [5.9, 6.11, 13.16], [0.0, 4.12, 13.3], [2.95, 0.0, 13.3], [2.95, 1.99, 13.44], [0.0, 2.13, 13.44], [0.0, 7.21, 14.77], [2.95, 5.15, 14.77], [1.47, 2.06, 14.77], [4.42, 2.06, 14.77], [4.28, 0.07, 14.77], [4.56, 4.05, 14.77], [1.33, 4.05, 14.77], [1.62, 0.07, 14.77], [0.0, 2.13, 16.11], [2.95, 1.99, 16.11], [2.95, 0.0, 16.25], [0.0, 4.12, 16.25], [0.0, 6.11, 16.39], [2.95, 6.26, 16.39], [2.95, 3.09, 17.72], [0.0, 1.03, 17.72], [4.42, 6.18, 17.72], [1.47, 6.18, 17.72], [1.33, 4.2, 17.72], [1.62, 8.17, 17.72], [4.28, 8.17, 17.72], [4.56, 4.2, 17.72], [2.95, 6.26, 19.06], [5.9, 6.11, 19.06], [0.0, 4.12, 19.2], [2.95, 0.0, 19.2], [2.95, 1.99, 19.34], [0.0, 2.13, 19.34], [0.0, 7.21, 20.67], [2.95, 5.15, 20.67], [1.47, 2.06, 20.67], [4.42, 2.06, 20.67], [4.28, 0.07, 20.67], [4.56, 4.05, 20.67], [1.33, 4.05, 20.67], [1.62, 0.07, 20.67], [0.0, 2.13, 22.01], [2.95, 1.99, 22.01], [2.95, 0.0, 22.15], [0.0, 4.12, 22.15], [0.0, 6.11, 22.29], [2.95, 6.26, 22.29], [2.95, 3.04, 23.65], [5.9, 0.99, 23.62], [4.42, 6.2, 23.6], [1.47, 6.2, 23.6], [1.35, 4.2, 23.61], [1.64, 8.16, 23.63], [4.26, 8.16, 23.64], [4.55, 4.2, 23.61], [2.95, 6.28, 24.96], [5.9, 6.05, 24.9], [0.0, 4.09, 25.04], [2.96, 8.24, 25.23], [2.97, 2.03, 25.36], [5.88, 2.17, 25.2], [5.89, 7.26, 26.43], [2.92, 4.99, 26.33], [1.42, 1.99, 26.58], [4.49, 2.0, 26.59], [4.35, 0.13, 26.56], [4.54, 4.05, 26.59], [1.36, 3.95, 26.52], [1.56, 0.13, 26.52], [0.01, 2.3, 27.93], [0.0, 4.23, 27.92], [0.33, 6.03, 27.9], [1.93, 2.8, 46.19], [0.18, 6.92, 46.2], [3.92, 2.0, 46.58], [4.09, 6.11, 46.58], [2.27, 7.47, 45.67], [5.73, 3.35, 45.68], [4.86, 2.15, 45.47], [3.15, 6.27, 45.46], [5.74, 0.96, 45.36], [2.28, 5.07, 45.32], [3.91, 6.45, 44.18], [4.12, 2.31, 44.18], [0.1, 5.04, 44.01], [2.01, 0.91, 44.01], [4.82, 0.03, 43.0], [3.23, 4.15, 43.0], [0.96, 6.93, 42.78], [1.19, 2.81, 42.78], [5.4, 4.14, 41.7], [2.66, 0.02, 41.7], [1.81, 7.04, 41.57], [0.34, 2.92, 41.56], [2.65, 5.82, 41.43], [5.4, 1.71, 41.43], [1.19, 3.04, 40.35], [0.97, 7.16, 40.35], [3.27, 1.8, 40.23], [4.78, 5.92, 40.23], [1.83, 4.94, 39.09], [0.33, 0.81, 39.09], [3.91, 3.7, 38.97], [4.14, 7.82, 38.97], [2.45, 0.9, 37.89], [5.61, 5.02, 37.89], [4.76, 3.8, 37.76], [3.29, 7.93, 37.76], [5.6, 2.58, 37.62], [2.45, 6.71, 37.62], [4.14, 8.04, 36.55], [3.92, 3.91, 36.55], [0.33, 6.8, 36.43], [1.83, 2.68, 36.42], [4.78, 1.69, 35.28], [3.28, 5.81, 35.28], [0.96, 0.46, 35.16], [1.19, 4.58, 35.16], [5.4, 5.9, 34.08], [2.66, 1.78, 34.08], [1.81, 0.56, 33.95], [0.34, 4.69, 33.95], [2.65, 7.58, 33.82], [5.4, 3.47, 33.81], [1.19, 4.79, 32.75], [0.96, 0.68, 32.73], [3.2, 3.39, 32.49], [4.76, 7.91, 32.79], [2.11, 6.96, 31.43], [5.88, 2.63, 31.42], [3.81, 5.41, 31.48], [4.06, 1.53, 30.32], [2.08, 2.94, 30.29], [5.83, 6.58, 30.92], [4.75, 5.74, 30.39], [2.75, 1.79, 29.66], [5.22, 4.44, 29.82], [1.93, 0.57, 29.76], [2.97, 2.13, 28.2], [4.08, 6.58, 29.36], [5.62, 0.19, 28.95], [2.23, 6.44, 28.47]], "relaxed_positions_A": [[0.01, 5.86, 7.18], [0.0, 4.18, 7.61], [0.0, 2.3, 7.58], [0.0, 7.15, 8.59], [2.95, 4.94, 9.2], [1.34, 1.93, 8.98], [4.56, 1.94, 8.98], [4.37, 0.11, 8.91], [4.51, 3.94, 8.94], [1.39, 3.94, 8.95], [1.53, 0.11, 8.91], [5.9, 2.18, 10.35], [2.95, 1.99, 10.09], [2.95, 8.19, 10.17], [5.9, 4.13, 10.44], [5.9, 6.06, 10.48], [2.95, 6.27, 10.49], [2.95, 3.04, 11.81], [0.0, 0.93, 11.88], [4.44, 6.22, 11.83], [1.46, 6.22, 11.83], [1.36, 4.21, 11.85], [1.64, 8.16, 11.82], [4.26, 8.16, 11.82], [4.54, 4.21, 11.85], [2.95, 6.26, 13.16], [5.9, 6.11, 13.16], [0.0, 4.12, 13.3], [2.95, 0.0, 13.3], [2.95, 1.99, 13.44], [0.0, 2.13, 13.44], [0.0, 7.21, 14.77], [2.95, 5.15, 14.77], [1.47, 2.06, 14.77], [4.42, 2.06, 14.77], [4.28, 0.07, 14.77], [4.56, 4.05, 14.77], [1.33, 4.05, 14.77], [1.62, 0.07, 14.77], [0.0, 2.13, 16.11], [2.95, 1.99, 16.11], [2.95, 0.0, 16.25], [0.0, 4.12, 16.25], [0.0, 6.11, 16.39], [2.95, 6.26, 16.39], [2.95, 3.09, 17.72], [0.0, 1.03, 17.72], [4.42, 6.18, 17.72], [1.47, 6.18, 17.72], [1.33, 4.2, 17.72], [1.62, 8.17, 17.72], [4.28, 8.17, 17.72], [4.56, 4.2, 17.72], [2.95, 6.26, 19.06], [5.9, 6.11, 19.06], [0.0, 4.12, 19.2], [2.95, 0.0, 19.2], [2.95, 1.99, 19.34], [0.0, 2.13, 19.34], [0.0, 7.21, 20.67], [2.95, 5.15, 20.67], [1.47, 2.06, 20.67], [4.42, 2.06, 20.67], [4.28, 0.07, 20.67], [4.56, 4.05, 20.67], [1.33, 4.05, 20.67], [1.62, 0.07, 20.67], [0.0, 2.13, 22.01], [2.95, 1.99, 22.01], [2.95, 0.0, 22.15], [0.0, 4.12, 22.15], [0.0, 6.11, 22.29], [2.95, 6.26, 22.29], [2.95, 3.05, 23.64], [5.9, 1.01, 23.63], [4.43, 6.18, 23.6], [1.48, 6.19, 23.6], [1.34, 4.18, 23.62], [1.63, 8.17, 23.63], [4.28, 8.16, 23.62], [4.56, 4.18, 23.63], [2.96, 6.26, 24.95], [5.9, 6.07, 24.89], [0.01, 4.1, 25.08], [2.96, 8.26, 25.18], [2.97, 2.01, 25.31], [5.9, 2.12, 25.27], [5.87, 7.26, 26.42], [2.97, 5.01, 26.38], [1.46, 2.0, 26.6], [4.48, 2.02, 26.62], [4.33, 0.12, 26.55], [4.62, 4.08, 26.64], [1.36, 3.99, 26.53], [1.58, 0.09, 26.52], [0.03, 2.2, 27.91], [0.1, 4.23, 27.98], [0.33, 6.06, 27.91], [1.93, 2.8, 46.15], [0.19, 6.91, 46.16], [3.92, 1.99, 46.55], [4.09, 6.11, 46.54], [2.28, 7.46, 45.64], [5.74, 3.35, 45.64], [4.87, 2.15, 45.43], [3.16, 6.27, 45.42], [5.74, 0.95, 45.32], [2.29, 5.07, 45.28], [3.92, 6.45, 44.14], [4.12, 2.3, 44.14], [0.11, 5.03, 43.97], [2.02, 0.91, 43.97], [4.83, 0.03, 42.96], [3.23, 4.14, 42.96], [0.96, 6.92, 42.74], [1.2, 2.81, 42.74], [5.4, 4.14, 41.66], [2.66, 0.01, 41.66], [1.82, 7.04, 41.53], [0.34, 2.92, 41.52], [2.66, 5.82, 41.39], [5.4, 1.7, 41.39], [1.19, 3.03, 40.31], [0.97, 7.15, 40.31], [3.28, 1.79, 40.19], [4.78, 5.91, 40.19], [1.83, 4.93, 39.05], [0.33, 0.81, 39.05], [3.92, 3.69, 38.93], [4.14, 7.82, 38.93], [2.45, 0.9, 37.85], [5.61, 5.01, 37.85], [4.77, 3.8, 37.72], [3.29, 7.92, 37.72], [5.61, 2.58, 37.58], [2.46, 6.7, 37.58], [4.14, 8.03, 36.51], [3.92, 3.91, 36.51], [0.33, 6.79, 36.39], [1.83, 2.67, 36.38], [4.78, 1.69, 35.24], [3.28, 5.81, 35.24], [0.97, 0.45, 35.13], [1.19, 4.57, 35.13], [5.4, 5.9, 34.04], [2.66, 1.77, 34.04], [1.82, 0.56, 33.91], [0.34, 4.68, 33.91], [2.66, 7.58, 33.78], [5.4, 3.46, 33.78], [1.2, 4.78, 32.72], [0.97, 0.68, 32.7], [3.16, 3.38, 32.43], [4.75, 7.92, 32.78], [2.1, 6.99, 31.34], [5.89, 2.65, 31.42], [3.77, 5.41, 31.5], [4.04, 1.65, 30.25], [2.03, 3.01, 30.14], [5.8, 6.59, 30.97], [4.72, 5.76, 30.42], [2.74, 1.84, 29.59], [5.2, 4.47, 29.83], [1.94, 0.6, 29.74], [2.96, 2.1, 28.1], [4.05, 6.6, 29.4], [5.59, 0.18, 28.96], [2.25, 6.67, 28.32]], "largest_force_eV_per_A": 0.055}, "notes_on_the_results": {"warnings": ["Alone, the slab of ZnCr₂O₄ has states deep in its gap, as a face that isn't fully reconstructed does. Its bare levels, the dipole and the work may therefore be far from a real surface's, and so may the line-up where the crystals hardly bond.", "The joined cell has rearranged, moving an atom of Ag in Ag₂SO₄ by 2.3 Å, and another search could end elsewhere."]}, "run_times": ["structure search with the learned potential PET-MAD and D3 (168 atoms): 491 s on 16 vCPUs (AMD EPYC).", "r²SCAN+rVV10 potentials and edges of a bulk crystal in our DFT code, 2 runs (14 atoms): 7 to 23 s each on 16 vCPUs (AMD EPYC).", "HSE06 band edges of a bulk crystal in our DFT code, 2 runs (14 atoms): 24 to 87 s each on 16 vCPUs (AMD EPYC).", "r²SCAN+rVV10 relaxation of a slab in our DFT code, 3 runs (70 to 168 atoms): 46 to 2,624 s each on 16 vCPUs (AMD EPYC, Intel Xeon).", "r²SCAN+rVV10 single point of a slab in our DFT code (168 atoms): 854 s on 60 vCPUs (Intel Xeon).", "r²SCAN+rVV10 single point of a slab in our DFT code, 2 runs (70 to 98 atoms): 52 to 530 s each on 16 vCPUs (AMD EPYC, Intel Xeon)."]}